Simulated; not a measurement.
{"formula": "Ag2MnSnS4", "space_group": "I-4", "property": "effective masses", "method": {"name": "r²SCAN without spin–orbit coupling or phonons, as the bare bands' conductivity masses, averaged over each edge's carriers at 300 K", "program": "The DFT code and BoltzTraP2 26.3.1", "known_error": "We have no test on magnets, whose masses depend strongly on the functional."}, "notes": ["A carrier's mass is the harmonic mean over directions.", "The distance to the next band is the least at one k-point, among the states within 0.1 eV of the edge.", "The moments are held in their order, which a real crystal may have lost at 300 K. Another order, even of nearly the same energy, can halve or double a heavy mass.", "The remaining notes are on the crystal's structure and ground state.", "r²SCAN can choose the wrong magnetic order, or give one to a crystal that really has none."], "caution": "The crystal's structure or ground state is in some doubt; see the notes after the results.", "values": {"electron_mass_mₑ": 0.25, "electron_masses_by_direction_mₑ": {"in the ab plane": 0.25, "along c": 0.27}, "electron_density_of_states_mass_mₑ": 0.24, "effective_density_of_conduction_states_at_300_K_per_cm3": 2.9e+18, "distance_to_the_next_conduction_band_of_its_spin_eV": 0.77, "hole_mass_mₑ": 2.2, "hole_masses_by_direction_mₑ": {"in the ab plane": 1.7, "along c": 5.0}, "hole_density_of_states_mass_mₑ": 3.6, "effective_density_of_valence_states_at_300_K_per_cm3": 1.7e+20, "distance_to_the_next_valence_band_of_its_spin_eV": 0.0}, "structure": {"cell": {"a": 5.824, "c": 11.134}, "sites": [["Ag", "2a", 0, 0, 0], ["Ag", "2c", 0, 0.5, 0.25], ["Mn", "2b", 0, 0, 0.5], ["Sn", "2d", 0, 0.5, 0.75], ["S", "8g", 0.2285, 0.2505, 0.6239]], "relaxed_in": "r²SCAN", "starting_structure": "a guess, made by putting other elements into another crystal's structure, and relaxing or resizing it with learned potentials"}, "ground_state": {"method": "r²SCAN", "program": "dft", "energy_above_hull_meV_per_atom": 0, "magnetic_order": "antiferromagnetic"}, "notes_on_the_results": {"notes": ["The magnetic cell is twice as large as the crystal's primitive cell. That folds the bands, so the next band can be the same one, brought from another wavevector.", "The remaining notes are on the crystal's structure and ground state.", "Without a U, the gap in r²SCAN of a compound with moments on an open d shell can be several times too narrow."]}, "run_times": {"this_property": ["r²SCAN single point with band energies, 6 runs (16 atoms, 100 k-points, spin-polarised): from 22 s (bands at 28 k-points) to 86 s (bands at 320 k-points) on 16 vCPUs (AMD EPYC), summing to 6.5 min.", "BoltzTraP2, band interpolation and Boltzmann transport (16 atoms, 10 bands, 562 irreducible k-points): 13 s on 4 vCPUs (Intel Xeon).", "Together these used 1.7 vCPU-hours."]}}